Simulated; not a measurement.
{"subject": "Diffusion of Zr along the Σ3 (112)[1-10] symmetric tilt boundary of Mo (bcc)", "series": ["Solutes and the host's own atoms diffusing along the Σ3 (112)[1-10] symmetric tilt boundary of Mo (bcc), in which the moving element changes", "Diffusion of Zr along grain boundaries of Mo (bcc), in which the boundary changes", "Diffusion of Zr along the Σ3 (112)[1-10] symmetric tilt boundary of metals, in which the host changes"], "method": "Plane-wave PAW r²SCAN, at a cutoff of 450 eV, with no spin–orbit coupling, zero-point energy, tunnelling or entropy. The periodic cell has 120 sites and one defect, 8.9 Å from its images. Its size is fixed, as are the atoms at its second boundary, 12.9 Å away. The perfect crystal's cell has 128 sites, and meshes that are about as dense. A learned potential proposed the defect's forms and the hops between them, some of several atoms at once, within about 4.5 Å of the boundary. An optimiser of ours then relaxed on r²SCAN's forces the forms that might be lowest, and the forms and saddles of the lowest routes, aiming at 0.03 eV/Å, on 6 k-points and with a Gaussian smearing of 0.25 eV. Those runs had no spin. It passed by those of the host's hops that the potential, corrected by the case's DFT results, put about 0.3 eV or more under their route's top. Hops in which atoms pass from site to site in a ring round the cell were left out. Each relaxed hop was traced from end to end, in steps that move no atom by more than about 1 Å, so a short one may have no points but its ends and its top. No frequencies were calculated. Each energy is a single point on 30 k-points, with a search for lower electronic states, extrapolated from a smearing of 0.15 eV. There the program solves a few k-points and interpolates to the rest, and the search's trials take a coarser mesh. The other methods are such single points on r²SCAN's deciding structures, on 30 k-points, scaled to their own volume of Mo: PBEsol (300 eV, lengths × 0.9932) and RPBE (300 eV, lengths × 1.008). Lengths, charges and moments are r²SCAN's. A route is a chain of hops that carries Zr on without end, at least partly along the named direction, and its migration barrier is its highest point over that defect's lowest form. A guest and its vacancy or extra atom travel together, within about half the cell's width, so routes on which they part are left out. Each activation energy counts from the lowest state in its own cell, so where the boundary binds the mover it can have a higher one than the crystal and still carry more. An activation energy adds the cost of forming that defect from the lowest state of Zr in the same cell, with the host's atoms taken from or given to the perfect crystal.", "known_errors": "In random cases without a gap, a second search, twice as hard and on another potential, changed the easiest direction's value by 0.03 eV on average (2% of the mean value), and by over 0.1 eV in 4 of 32, and the other direction's by 0.02 eV on average (1% of the mean value), and by over 0.1 eV in 3 of 32. In tests, mostly of metals' grain boundaries, a new search in a cell of about twice the area changed the easiest direction's value by 0.15 eV on average (8% of the mean value), and by over 0.1 eV in 7 of 12, and the other direction's by 0.13 eV on average (6% of the mean value), and by over 0.1 eV in 3 of 11. One ordered boundary or interface at 0 K isn't a real one, which is more disordered and has many routes.", "lab_check": "This sort missed its lab check, of activation energies in metals. Differences between guests in one metal were off by 0.41 eV, or 148% of their measured size. Differences between metals' self-diffusion were off by 0.50 eV, or 54% of their measured size. Most guests' measurements are of the triple product, which includes segregation, and were compared with the route's top over the guest in the perfect crystal. The median of three of our higher-energy boundaries stood for a polycrystal. Each was taken in its easiest direction, though a real polycrystal needs the harder ones too.", "clean_boundary": {"method": "r²SCAN", "crystal": "bcc", "sigma": 3, "disorientation_deg": 60.0, "energy_J_m2": 0.627, "excess_volume_A": 0.07, "work_of_separation_J_m2": 5.64, "roomiest_hole_radius_A": 1.95, "roomiest_hole_radius_in_the_bulk_A": 1.76, "repeat_in_coincidence_cells": 1, "found_by": "A search of 3,682 trials on interatomic potentials, ranked by the learned PET-MAD, varied the grains' slide, the boundary's number of atoms and its repeat, at the crystal's composition. r²SCAN relaxed the lowest candidates, and this is the lowest of those that ended soundly, or the simplest that ties with it."}, "in_the_perfect_crystal": [{"defect": "Zr on a site", "searched": {"PET-MAD": {"starts": 5, "forms": 1}, "r²SCAN": {"forms": 1}}, "forms": [{"form": "A", "Zr": {"neighbours_A": {"Mo": [2.78, 2.78, 2.78, 2.78, 2.78, 2.78, 2.78, 2.78, 3.17, 3.17, 3.17, 3.17, 3.17, 3.17]}, "next_atom_beyond_those_A": 4.46, "Voronoi_volume_A3": 16.4, "from_the_nearest_Mo_site_A": 0.0, "Bader_charge_e": 1.2}, "over_the_lowest_form_eV": {"r²SCAN": 0.0}}], "lowest_form_over_the_lowest_state_of_Zr_here_eV": {"r²SCAN": 0.0, "PBEsol": 0.0, "RPBE": 0.0}}, {"defect": "Zr in place of Mo, with one Mo vacancy", "searched": {"PET-MAD": {"starts": 25, "forms": 6, "paths": 12}, "r²SCAN": {"forms": 2, "paths": 2}}, "forms": [{"form": "A", "Zr": {"neighbours_A": {"Mo": [2.75, 2.75, 2.75, 2.84, 2.84, 2.84, 2.96, 3.08, 3.08, 3.08, 3.26, 3.27, 3.27]}, "next_atom_beyond_those_A": 4.24, "Voronoi_volume_A3": 18.7, "from_the_nearest_Mo_site_A": 0.23, "Bader_charge_e": 1.25}, "emptiest_Mo_site_before_it_was_emptied": {"neighbours_A": {"Mo": [2.73, 2.73, 2.73, 2.73, 2.73, 2.73, 2.73, 2.73, 3.15, 3.15, 3.15, 3.15, 3.15, 3.15]}, "next_atom_beyond_those_A": 4.46, "Voronoi_volume_A3": 15.6}, "nearest_atom_to_that_site_now_A": 2.5, "Zr_to_that_A": 2.5, "over_the_lowest_form_eV": {"r²SCAN": 0.0}}, {"form": "B", "Zr": {"neighbours_A": {"Mo": [2.78, 2.78, 2.78, 2.78, 2.78, 2.78, 2.79, 2.79, 3.16, 3.16, 3.16, 3.16, 3.18, 3.18]}, "next_atom_beyond_those_A": 4.45, "Voronoi_volume_A3": 16.4, "from_the_nearest_Mo_site_A": 0.02, "Bader_charge_e": 1.2}, "emptiest_Mo_site_before_it_was_emptied": {"neighbours_A": {"Mo": [2.73, 2.73, 2.73, 2.73, 2.73, 2.73, 2.73, 2.73, 3.15, 3.15, 3.15, 3.15, 3.15, 3.15]}, "next_atom_beyond_those_A": 4.46, "Voronoi_volume_A3": 15.6}, "nearest_atom_to_that_site_now_A": 2.68, "Zr_to_that_A": 4.44, "over_the_lowest_form_eV": {"r²SCAN": 0.21}}], "lowest_form_over_the_lowest_state_of_Zr_here_eV": {"r²SCAN": 2.87, "PBEsol": 2.82, "RPBE": 2.59}, "main_hops": [{"hop": 1, "between_forms": ["A", "A"], "atoms_that_move_A": [["Zr", 2.28]], "Zr_at_the_top": {"neighbours_A": {"Mo": [2.74, 2.74, 2.74, 2.74, 2.74, 2.74]}, "next_atom_beyond_those_A": 3.4, "Voronoi_volume_A3": 20.4, "Bader_charge_e": 1.22}, "top_over_its_two_ends_eV": {"r²SCAN": [0.74, 0.74]}, "top_over_the_lowest_form_eV": {"r²SCAN": 0.74}}, {"hop": 2, "between_forms": ["A", "B"], "atoms_that_move_A": [["Mo", 2.65]], "Mo_at_the_top": {"neighbours_A": {"Mo": [2.64, 2.67, 2.67, 2.72, 2.72, 2.75, 3.17, 3.17], "Zr": [3.13]}, "next_atom_beyond_those_A": 3.62, "Voronoi_volume_A3": 19.3, "Bader_charge_e": 0.05}, "top_over_its_two_ends_eV": {"r²SCAN": [1.47, 1.26]}, "top_over_the_lowest_form_eV": {"r²SCAN": 1.47}}], "lowest_route_in_any_direction": {"hops_in_a_repeat": 7, "repeat_A": 2.74, "highest_hop": 2, "migration_barrier_eV": {"r²SCAN": 1.47, "PBEsol": 1.35, "RPBE": 1.3}}}, {"defect": "Zr as an interstitial, or on a site beside an interstitial Mo atom", "not_calculated": "The learned potential put this defect's forms, and any routes that it found, over 1 eV above another's."}], "at_the_boundary": [{"defect": "Zr on a site", "searched": {"PET-MAD": {"starts": 20, "forms": 4}, "r²SCAN": {"forms": 3}}, "forms": [{"form": "A", "Zr": {"height_A": 0.0, "neighbours_A": {"Mo": [2.79, 2.81, 2.81, 2.82, 2.83, 2.83, 2.83, 2.83, 3.18, 3.18, 3.18, 3.18, 3.22, 3.22]}, "next_atom_beyond_those_A": 4.45, "Voronoi_volume_A3": 17.1, "from_the_nearest_Mo_site_A": 0.03, "Bader_charge_e": 1.23}, "over_the_lowest_form_eV": {"r²SCAN": 0.0}}, {"form": "B", "Zr": {"height_A": 1.29, "neighbours_A": {"Mo": [2.76, 2.77, 2.77, 2.78, 2.82, 2.83, 2.84, 2.85, 3.14, 3.14, 3.16, 3.2, 3.2]}, "next_atom_beyond_those_A": 3.72, "Voronoi_volume_A3": 16.9, "from_the_nearest_Mo_site_A": 0.09, "Bader_charge_e": 1.18}, "over_the_lowest_form_eV": {"r²SCAN": 0.1}}], "lowest_form_over_the_lowest_state_of_Zr_here_eV": {"r²SCAN": 0.0, "PBEsol": 0.0, "RPBE": 0.0}}, {"defect": "Zr in place of Mo, with one Mo vacancy", "searched": {"PET-MAD": {"starts": 111, "forms": 86, "paths": 200}, "r²SCAN": {"forms": 11, "paths": 9, "further_tops_looked_at": 2}}, "forms": [{"form": "A", "Zr": {"height_A": 0.99, "neighbours_A": {"Mo": [2.77, 2.78, 2.8, 2.84, 2.89, 2.89, 3.04, 3.07, 3.07, 3.3, 3.3, 3.35, 3.54, 3.59]}, "next_atom_beyond_those_A": 4.29, "Voronoi_volume_A3": 19.7, "from_the_nearest_Mo_site_A": 0.37, "Bader_charge_e": 1.25}, "emptiest_Mo_site_before_it_was_emptied": {"height_A": 1.36, "neighbours_A": {"Mo": [2.69, 2.71, 2.71, 2.72, 2.73, 2.73, 2.77, 2.77, 3.13, 3.14, 3.14, 3.17, 3.17]}, "next_atom_beyond_those_A": 3.85, "Voronoi_volume_A3": 15.9}, "nearest_atom_to_that_site_now_A": 2.35, "Zr_to_that_A": 2.35, "over_the_lowest_form_eV": {"r²SCAN": 0.0}}, {"form": "B", "Zr": {"height_A": 1.3, "neighbours_A": {"Mo": [2.72, 2.72, 2.73, 2.95, 2.96, 2.97, 2.97, 2.99, 3.0, 3.16, 3.38, 3.43, 3.43]}, "next_atom_beyond_those_A": 4.04, "Voronoi_volume_A3": 19.3, "from_the_nearest_Mo_site_A": 0.49, "Bader_charge_e": 1.23}, "emptiest_Mo_site_before_it_was_emptied": {"height_A": 1.36, "neighbours_A": {"Mo": [2.69, 2.71, 2.71, 2.72, 2.73, 2.73, 2.77, 2.77, 3.13, 3.14, 3.14, 3.17, 3.17]}, "next_atom_beyond_those_A": 3.85, "Voronoi_volume_A3": 15.9}, "nearest_atom_to_that_site_now_A": 2.24, "Zr_to_that_A": 2.24, "over_the_lowest_form_eV": {"r²SCAN": 0.15}}, {"form": "C", "Zr": {"height_A": 1.3, "neighbours_A": {"Mo": [2.73, 2.75, 2.81, 2.81, 2.84, 2.84, 2.96, 3.09, 3.09, 3.26, 3.26, 3.27]}, "next_atom_beyond_those_A": 3.58, "Voronoi_volume_A3": 19.1, "from_the_nearest_Mo_site_A": 0.2, "Bader_charge_e": 1.24}, "emptiest_Mo_site_before_it_was_emptied": {"height_A": 1.36, "neighbours_A": {"Mo": [2.69, 2.71, 2.71, 2.72, 2.73, 2.73, 2.77, 2.77, 3.13, 3.14, 3.14, 3.17, 3.17]}, "next_atom_beyond_those_A": 3.85, "Voronoi_volume_A3": 15.9}, "nearest_atom_to_that_site_now_A": 2.54, "Zr_to_that_A": 2.54, "over_the_lowest_form_eV": {"r²SCAN": 0.3}}, {"form": "D", "Zr": {"height_A": 2.48, "neighbours_A": {"Mo": [2.74, 2.76, 2.78, 2.81, 2.84, 2.84, 2.98, 3.07, 3.08, 3.1, 3.25, 3.27, 3.28]}, "next_atom_beyond_those_A": 4.17, "Voronoi_volume_A3": 18.7, "from_the_nearest_Mo_site_A": 0.23, "Bader_charge_e": 1.24}, "emptiest_Mo_site_before_it_was_emptied": {"height_A": 1.36, "neighbours_A": {"Mo": [2.69, 2.71, 2.71, 2.72, 2.73, 2.73, 2.77, 2.77, 3.13, 3.14, 3.14, 3.17, 3.17]}, "next_atom_beyond_those_A": 3.85, "Voronoi_volume_A3": 15.9}, "nearest_atom_to_that_site_now_A": 2.48, "Zr_to_that_A": 2.48, "over_the_lowest_form_eV": {"r²SCAN": 0.39}}, {"form": "E", "Zr": {"height_A": 2.59, "neighbours_A": {"Mo": [2.75, 2.78, 2.78, 2.78, 2.79, 2.79, 2.8, 2.81, 3.16, 3.16, 3.16, 3.16, 3.19, 3.2]}, "next_atom_beyond_those_A": 4.42, "Voronoi_volume_A3": 16.4, "from_the_nearest_Mo_site_A": 0.03, "Bader_charge_e": 1.19}, "emptiest_Mo_site_before_it_was_emptied": {"height_A": 1.36, "neighbours_A": {"Mo": [2.69, 2.71, 2.71, 2.72, 2.73, 2.73, 2.77, 2.77, 3.13, 3.14, 3.14, 3.17, 3.17]}, "next_atom_beyond_those_A": 3.85, "Voronoi_volume_A3": 15.9}, "nearest_atom_to_that_site_now_A": 2.58, "Zr_to_that_A": 4.41, "over_the_lowest_form_eV": {"r²SCAN": 0.65}}, {"form": "F", "Zr": {"height_A": 1.27, "neighbours_A": {"Mo": [2.72, 2.77, 2.77, 2.78, 2.83, 2.85, 2.87, 2.87, 3.11, 3.11, 3.15, 3.21, 3.21]}, "next_atom_beyond_those_A": 3.6, "Voronoi_volume_A3": 16.9, "from_the_nearest_Mo_site_A": 0.15, "Bader_charge_e": 1.16}, "emptiest_Mo_site_before_it_was_emptied": {"height_A": 1.36, "neighbours_A": {"Mo": [2.69, 2.71, 2.71, 2.72, 2.73, 2.73, 2.77, 2.77, 3.13, 3.14, 3.14, 3.17, 3.17]}, "next_atom_beyond_those_A": 3.85, "Voronoi_volume_A3": 15.9}, "nearest_atom_to_that_site_now_A": 2.56, "Zr_to_that_A": 3.87, "over_the_lowest_form_eV": {"r²SCAN": 0.67}}, {"form": "G", "Zr": {"height_A": 1.41, "neighbours_A": {"Mo": [2.74, 2.81, 2.81, 2.84, 2.88, 2.95, 2.96, 3.01, 3.09, 3.13, 3.18, 3.38, 3.6]}, "next_atom_beyond_those_A": 4.1, "Voronoi_volume_A3": 19.3, "from_the_nearest_Mo_site_A": 0.35, "Bader_charge_e": 1.25}, "emptiest_Mo_site_before_it_was_emptied": {"height_A": 2.61, "neighbours_A": {"Mo": [2.71, 2.71, 2.72, 2.73, 2.73, 2.73, 2.73, 2.76, 3.14, 3.14, 3.14, 3.14, 3.15, 3.19]}, "next_atom_beyond_those_A": 4.44, "Voronoi_volume_A3": 15.6}, "nearest_atom_to_that_site_now_A": 2.43, "Zr_to_that_A": 2.43, "over_the_lowest_form_eV": {"r²SCAN": 0.68}}, {"form": "H", "Zr": {"height_A": 2.58, "neighbours_A": {"Mo": [2.72, 2.72, 2.76, 2.87, 2.87, 2.87, 2.99, 3.06, 3.06, 3.07, 3.28, 3.28, 3.3]}, "next_atom_beyond_those_A": 4.17, "Voronoi_volume_A3": 18.8, "from_the_nearest_Mo_site_A": 0.26, "Bader_charge_e": 1.24}, "emptiest_Mo_site_before_it_was_emptied": {"height_A": 2.61, "neighbours_A": {"Mo": [2.71, 2.71, 2.72, 2.73, 2.73, 2.73, 2.73, 2.76, 3.14, 3.14, 3.14, 3.14, 3.15, 3.19]}, "next_atom_beyond_those_A": 4.44, "Voronoi_volume_A3": 15.6}, "nearest_atom_to_that_site_now_A": 2.47, "Zr_to_that_A": 2.47, "over_the_lowest_form_eV": {"r²SCAN": 0.82}}], "lowest_form_over_the_lowest_state_of_Zr_here_eV": {"r²SCAN": 2.24, "PBEsol": 2.2, "RPBE": 2.02}, "main_hops": [{"hop": 1, "between_forms": ["B", "C"], "atoms_that_move_A": [["Zr", 2.05]], "Zr_at_the_top": {"height_A": 1.28, "neighbours_A": {"Mo": [2.73, 2.73, 2.73, 2.81, 2.82, 2.89, 3.04, 3.24, 3.24]}, "next_atom_beyond_those_A": 3.6, "Voronoi_volume_A3": 20.3, "Bader_charge_e": 1.22}, "top_over_its_two_ends_eV": {"r²SCAN": [0.5, 0.34]}, "top_over_the_lowest_form_eV": {"r²SCAN": 0.65}}, {"hop": 2, "between_forms": ["G", "D"], "atoms_that_move_A": [["Zr", 2.2]], "Zr_at_the_top": {"height_A": 1.92, "neighbours_A": {"Mo": [2.74, 2.74, 2.75, 2.75, 2.78, 2.79]}, "next_atom_beyond_those_A": 3.37, "Voronoi_volume_A3": 20.4, "Bader_charge_e": 1.21}, "top_over_its_two_ends_eV": {"r²SCAN": [0.35, 0.64]}, "top_over_the_lowest_form_eV": {"r²SCAN": 1.03}}, {"hop": 3, "between_forms": ["one that isn't listed", "one that isn't listed"], "atoms_that_move_A": [["Mo", 1.64]], "Mo_at_the_top": {"height_A": 2.53, "neighbours_A": {"Mo": [2.62, 2.67, 2.7, 2.82, 2.84, 2.9, 2.92, 3.12], "Zr": [2.96]}, "next_atom_beyond_those_A": 3.39, "Voronoi_volume_A3": 18.9, "Bader_charge_e": -0.05}, "top_over_the_lowest_form_eV": {"r²SCAN": 1.69}}, {"hop": 4, "between_forms": ["B", "one that isn't listed"], "atoms_that_move_A": [["Mo", 2.55]], "Mo_at_the_top": {"height_A": 1.72, "neighbours_A": {"Mo": [2.59, 2.69, 2.71, 2.76, 2.78, 2.82, 3.09, 3.15], "Zr": [3.09]}, "next_atom_beyond_those_A": 3.6, "Voronoi_volume_A3": 19.2, "Bader_charge_e": 0.0}, "top_over_the_lowest_form_eV": {"r²SCAN": 1.71}}, {"hop": 5, "between_forms": ["B", "one that isn't listed"], "atoms_that_move_A": [["Mo", 2.46]], "Mo_at_the_top": {"height_A": 0.39, "neighbours_A": {"Mo": [2.64, 2.64, 2.74, 2.77, 2.78, 3.02, 3.17, 3.18], "Zr": [3.01]}, "next_atom_beyond_those_A": 3.46, "Voronoi_volume_A3": 19.8, "Bader_charge_e": 0.02}, "top_over_the_lowest_form_eV": {"r²SCAN": 1.71}}, {"hop": 6, "between_forms": ["E", "H"], "atoms_that_move_A": [["Mo", 2.6]], "Mo_at_the_top": {"height_A": 2.09, "neighbours_A": {"Mo": [2.61, 2.69, 2.71, 2.72, 2.73, 2.75]}, "next_atom_beyond_those_A": 3.1, "Voronoi_volume_A3": 19.1, "Bader_charge_e": 0.03}, "top_over_its_two_ends_eV": {"r²SCAN": [1.11, 0.93]}, "top_over_the_lowest_form_eV": {"r²SCAN": 1.75}}, {"hop": 7, "between_forms": ["F", "C"], "atoms_that_move_A": [["Mo", 2.43]], "Mo_at_the_top": {"height_A": 0.21, "neighbours_A": {"Mo": [2.57, 2.57]}, "next_atom_beyond_those_A": 2.83, "Voronoi_volume_A3": 20.0, "Bader_charge_e": 0.05}, "top_over_its_two_ends_eV": {"r²SCAN": [1.15, 1.51]}, "top_over_the_lowest_form_eV": {"r²SCAN": 1.82}}], "lowest_route_along_[1-10]": {"hops_in_a_repeat": 12, "repeat_A": {"[1-10]": 4.46, "[11-1]": 0.0}, "highest_hop": 6, "migration_barrier_eV": {"r²SCAN": 1.75, "PBEsol": 1.66, "RPBE": 1.58}}, "lowest_route_along_[11-1]": {"hops_in_a_repeat": 5, "repeat_A": {"[1-10]": 0.0, "[11-1]": 2.73}, "highest_hop": 7, "migration_barrier_eV": {"r²SCAN": 1.82, "PBEsol": 1.7, "RPBE": 1.63}}}, {"defect": "Zr as an interstitial, or on a site beside an interstitial Mo atom", "not_calculated": "The learned potential put this defect's forms, and any routes that it found, over 1 eV above another's."}], "result": {"in the perfect crystal": {"carried_in_r²SCAN_by": "Zr in place of Mo, with one Mo vacancy", "activation_energy_eV": {"r²SCAN": 4.34, "PBEsol": 4.17, "RPBE": 3.89}}, "along [1-10]": {"carried_in_r²SCAN_by": "Zr in place of Mo, with one Mo vacancy", "activation_energy_eV": {"r²SCAN": 3.99, "PBEsol": 3.86, "RPBE": 3.6}}, "along [11-1]": {"carried_in_r²SCAN_by": "Zr in place of Mo, with one Mo vacancy", "activation_energy_eV": {"r²SCAN": 4.05, "PBEsol": 3.9, "RPBE": 3.65}}, "segregation_energy_eV_negative_if_bound": {"r²SCAN": -0.06, "PBEsol": -0.02, "RPBE": -0.04}, "easiest_top_over_the_lowest_state_in_the_perfect_crystal_eV": {"r²SCAN": 3.93, "PBEsol": 3.84, "RPBE": 3.56}, "easiest_direction_less_the_perfect_crystal_eV": {"r²SCAN": -0.35, "PBEsol": -0.31, "RPBE": -0.29}, "agreement": "The methods agree on the sign. In r²SCAN, PBEsol and RPBE the activation energy is lower along the boundary. They span 0.06 eV, or 17% of the largest.", "with_the_segregation_energy_counted": {"about": "That difference plus the segregation energy is the change in the activation energy of the flux of Zr, while it's dilute and in equilibrium with the perfect crystal. A strongly bound one soon fills its sites, and then gains less.", "easiest_direction_less_the_perfect_crystal_eV": {"r²SCAN": -0.41, "PBEsol": -0.34, "RPBE": -0.33}, "agreement": "The methods agree on the sign. In r²SCAN, PBEsol and RPBE that flux has a lower activation energy along the boundary. They span 0.08 eV, or 20% of the largest."}, "log10_rates": {"about": "The common logarithm of (kT/h) exp(−E/kT), per second, with that activation energy as E. The prefactor is assumed, and entropies and correlation are left out, so it may be off by a few powers of ten.", "at_100_C": {"easiest direction": {"r²SCAN": -41.0, "PBEsol": -39.2, "RPBE": -35.7, "spread": 5.3}, "perfect crystal": {"r²SCAN": -45.7, "PBEsol": -43.4, "RPBE": -39.6, "spread": 6.1}}, "at_400_C": {"easiest direction": {"r²SCAN": -16.7, "PBEsol": -15.8, "RPBE": -13.8, "spread": 2.9}, "perfect crystal": {"r²SCAN": -19.3, "PBEsol": -18.1, "RPBE": -16.0, "spread": 3.3}}}}, "structures": {"of": "Zr in place of Mo, with one Mo vacancy, at the boundary, relaxed in r²SCAN", "cell_A": [[8.9117, 0.0, 0.0], [4.4559, 8.186, 0.0], [0.0, 0.0, 25.8702]], "boundary_at_z_A": 12.94, "symbols": "Mo Mo Mo Mo Mo Mo Mo Mo Mo Mo Mo Mo Mo Mo Mo Mo Mo Mo Mo Mo Mo Mo Mo Mo Mo Mo Mo Mo Mo Mo Mo Mo Mo Mo Mo Mo Mo Mo Mo Mo Mo Mo Mo Mo Mo Mo Mo Mo Mo Mo Mo Mo Mo Mo Mo Mo Mo Mo Mo Mo Mo Mo Mo Mo Mo Mo Mo Mo Mo Mo Mo Mo Mo Mo Mo Mo Mo Mo Mo Mo Mo Mo Mo Mo Mo Mo Mo Mo Mo Mo Mo Mo Mo Mo Mo Mo Mo Mo Mo Mo Mo Mo Mo Mo Mo Mo Mo Mo Mo Mo Mo Mo Mo Mo Mo Mo Mo Mo Zr", "lowest_form_A": [[2.23, 0.47, 0.0], [0.0, 2.27, 1.36], [0.0, 2.27, 24.51], [6.68, 0.47, 0.0], [4.46, 2.27, 1.36], [4.46, 2.27, 24.51], [6.68, 3.2, 0.0], [4.46, 5.0, 1.36], [4.46, 5.0, 24.51], [6.68, 5.92, 0.0], [4.46, 7.73, 1.36], [4.46, 7.73, 24.51], [11.14, 3.2, 0.0], [8.91, 5.0, 1.36], [8.91, 5.0, 24.51], [11.14, 5.92, 0.0], [8.91, 7.73, 1.36], [8.91, 7.73, 24.51], [2.23, 1.37, 2.62], [-0.0, 0.45, 3.91], [2.22, 2.27, 5.18], [-0.0, 1.37, 6.48], [2.23, 0.46, 7.77], [-0.0, 2.26, 9.09], [2.23, 1.37, 10.34], [2.27, 2.28, 12.98], [2.2, 1.34, 15.52], [-0.0, 2.25, 16.79], [2.23, 0.46, 18.1], [-0.0, 1.36, 19.4], [2.22, 2.27, 20.69], [-0.0, 0.44, 21.96], [2.23, 1.37, 23.26], [6.68, 1.37, 2.62], [4.45, 0.45, 3.9], [6.68, 2.27, 5.18], [4.45, 1.37, 6.48], [6.68, 0.46, 7.77], [4.45, 2.28, 9.05], [6.67, 1.37, 10.34], [4.45, 0.47, 11.58], [6.62, 2.28, 12.98], [4.45, 0.45, 14.34], [6.7, 1.35, 15.52], [4.45, 2.28, 16.82], [6.68, 0.46, 18.1], [4.45, 1.36, 19.39], [6.68, 2.27, 20.69], [4.45, 0.45, 21.97], [6.68, 1.37, 23.26], [6.68, 4.1, 2.61], [4.46, 3.18, 3.9], [6.68, 5.0, 5.19], [4.45, 4.09, 6.48], [6.69, 3.19, 7.76], [4.45, 5.01, 9.04], [6.67, 4.09, 10.32], [4.45, 3.2, 11.58], [6.67, 4.99, 12.96], [4.45, 3.21, 14.29], [6.67, 4.08, 15.56], [4.45, 5.0, 16.83], [6.69, 3.18, 18.11], [4.45, 4.09, 19.39], [6.68, 5.0, 20.69], [4.45, 3.17, 21.97], [6.68, 4.1, 23.26], [6.68, 6.83, 2.61], [4.45, 5.9, 3.9], [6.68, 7.73, 5.19], [4.45, 6.83, 6.49], [6.68, 5.92, 7.77], [4.45, 7.73, 9.06], [6.66, 6.83, 10.35], [4.45, 5.88, 11.6], [6.82, 7.67, 12.96], [4.45, 5.97, 14.29], [6.65, 6.82, 15.54], [4.45, 7.74, 16.81], [6.68, 5.91, 18.11], [4.45, 6.83, 19.38], [6.68, 7.73, 20.68], [4.45, 5.9, 21.97], [6.68, 6.83, 23.26], [11.14, 4.1, 2.61], [8.91, 3.18, 3.9], [11.14, 5.0, 5.18], [8.91, 4.09, 6.48], [11.13, 3.19, 7.76], [8.91, 5.02, 9.04], [11.14, 4.09, 10.32], [8.9, 3.28, 11.6], [11.14, 4.99, 12.95], [8.9, 3.16, 14.29], [11.14, 4.08, 15.56], [8.91, 5.01, 16.82], [11.13, 3.19, 18.11], [8.91, 4.08, 19.39], [11.14, 5.0, 20.69], [8.91, 3.18, 21.97], [11.14, 4.1, 23.26], [11.14, 6.83, 2.61], [8.91, 5.9, 3.9], [11.14, 7.73, 5.19], [8.91, 6.83, 6.47], [11.14, 5.92, 7.77], [8.91, 7.74, 9.04], [11.16, 6.82, 10.35], [8.9, 5.91, 11.55], [10.99, 7.67, 12.96], [8.9, 5.86, 14.29], [11.16, 6.82, 15.54], [8.91, 7.72, 16.83], [11.14, 5.91, 18.11], [8.91, 6.82, 19.4], [11.14, 7.73, 20.68], [8.91, 5.9, 21.97], [11.14, 6.83, 23.26], [-0.01, 0.5, 11.94]], "top_of_the_easiest_route_A": [[2.23, 0.47, 0.0], [0.0, 2.27, 1.36], [0.0, 2.27, 24.51], [6.68, 0.47, 0.0], [4.46, 2.27, 1.36], [4.46, 2.27, 24.51], [6.68, 3.2, 0.0], [4.46, 5.0, 1.36], [4.46, 5.0, 24.51], [6.68, 5.92, 0.0], [4.46, 7.73, 1.36], [4.46, 7.73, 24.51], [11.14, 3.2, 0.0], [8.91, 5.0, 1.36], [8.91, 5.0, 24.51], [11.14, 5.92, 0.0], [8.91, 7.73, 1.36], [8.91, 7.73, 24.51], [2.22, 1.37, 2.62], [-0.0, 0.45, 3.9], [2.22, 2.27, 5.18], [-0.02, 1.37, 6.46], [2.21, 0.42, 7.72], [-0.03, 2.27, 9.02], [-0.06, 0.39, 11.64], [2.25, 2.31, 12.98], [0.02, 0.49, 14.3], [2.24, 1.38, 15.58], [0.02, 2.3, 16.84], [2.24, 0.47, 18.11], [0.01, 1.37, 19.4], [2.24, 2.28, 20.69], [0.0, 0.45, 21.97], [2.23, 1.37, 23.26], [6.68, 1.37, 2.61], [4.45, 0.45, 3.9], [6.67, 2.26, 5.19], [4.44, 1.36, 6.47], [6.67, 0.43, 7.76], [4.48, 2.27, 9.02], [6.66, 1.35, 10.34], [4.5, 0.43, 11.61], [6.67, 2.25, 12.96], [4.47, 0.47, 14.34], [6.7, 1.36, 15.55], [4.47, 2.3, 16.84], [6.7, 0.47, 18.11], [4.47, 1.37, 19.4], [6.69, 2.28, 20.69], [4.46, 0.45, 21.97], [6.69, 1.37, 23.26], [6.68, 4.1, 2.62], [4.45, 3.18, 3.9], [6.67, 5.0, 5.2], [4.44, 4.09, 6.46], [6.67, 3.16, 7.76], [4.45, 4.99, 9.02], [6.69, 4.0, 10.33], [4.46, 3.32, 11.57], [6.7, 4.97, 12.98], [4.48, 3.19, 14.29], [6.69, 4.1, 15.54], [4.47, 5.02, 16.8], [6.7, 3.2, 18.11], [4.47, 4.11, 19.4], [6.69, 5.0, 20.69], [4.46, 3.18, 21.97], [6.69, 4.1, 23.26], [6.68, 6.82, 2.62], [4.45, 5.9, 3.9], [6.67, 7.72, 5.19], [4.43, 6.81, 6.46], [6.66, 5.9, 7.79], [4.38, 7.73, 9.01], [5.91, 6.44, 10.85], [6.77, 7.76, 13.02], [4.47, 5.94, 14.11], [6.69, 6.82, 15.54], [4.47, 7.73, 16.8], [6.7, 5.92, 18.11], [4.47, 6.82, 19.4], [6.69, 7.73, 20.69], [4.46, 5.91, 21.97], [6.69, 6.83, 23.26], [11.14, 4.1, 2.62], [8.9, 3.18, 3.9], [11.13, 4.99, 5.18], [8.9, 4.09, 6.47], [11.12, 3.19, 7.77], [8.86, 5.02, 9.07], [11.15, 4.12, 10.33], [8.91, 3.18, 11.61], [11.15, 5.0, 12.94], [8.92, 3.21, 14.31], [11.17, 4.11, 15.53], [8.93, 5.03, 16.83], [11.16, 3.2, 18.12], [8.92, 4.1, 19.4], [11.15, 5.01, 20.69], [8.92, 3.18, 21.97], [11.14, 4.1, 23.26], [11.14, 6.83, 2.62], [8.9, 5.91, 3.9], [11.13, 7.72, 5.18], [8.9, 6.81, 6.48], [11.12, 5.9, 7.76], [8.91, 7.71, 9.05], [11.16, 6.76, 10.35], [8.88, 5.9, 11.56], [11.12, 7.71, 12.9], [8.94, 5.92, 14.28], [11.17, 6.83, 15.53], [8.93, 7.74, 16.83], [11.16, 5.92, 18.1], [8.92, 6.83, 19.4], [11.15, 7.73, 20.69], [8.92, 5.91, 21.97], [11.14, 6.83, 23.26], [2.22, 1.26, 10.36]]}, "run_times": ["search for forms and paths on the learned potential PET-MAD, 13 runs (119 to 129 atoms): 2 to 2,802 s each on 8 vCPUs (AMD EPYC, Intel Xeon).", "search for forms and paths on the learned potential PET-MAD, 2 runs (119 to 121 atoms): 565 to 4,870 s each on 16 vCPUs (AMD EPYC).", "force constants on the learned potential PET-MAD, from which DFT's optimiser starts, 9 runs (119 to 120 atoms): 39 to 144 s each on 8 vCPUs (AMD EPYC, Intel Xeon).", "r²SCAN relaxations of forms, paths and saddles in the DFT code, 10 runs (119 to 120 atoms): 13 to 99 s each on one H100.", "r²SCAN single point, with a search for lower electronic states, in the DFT code, 22 runs (119 to 128 atoms): 33 to 56 s each on one H100.", "PBEsol stresses of the perfect crystal, for its lattice, in the DFT code (1 atoms): 5 s on 16 vCPUs (AMD EPYC).", "PBEsol single point, with a search for lower electronic states, in the DFT code, 8 runs (119 to 128 atoms): 20 to 34 s each on one H100.", "RPBE stresses of the perfect crystal, for its lattice, in the DFT code (1 atoms): 4 s on 16 vCPUs (AMD EPYC).", "RPBE single point, with a search for lower electronic states, in the DFT code, 8 runs (119 to 128 atoms): 16 to 24 s each on one H100.", "r²SCAN single point, with a search for lower electronic states, in the DFT code (120 atoms): 39 s on one H200.", "PBEsol single point, with a search for lower electronic states, in the DFT code (120 atoms): 22 s on one H200.", "RPBE single point, with a search for lower electronic states, in the DFT code (120 atoms): 23 s on one H200.", "r²SCAN relaxations of forms, paths and saddles in the DFT code, 5 runs (127 to 128 atoms): 459 to 1,427 s each on 8 vCPUs (AMD EPYC 9755).", "r²SCAN single point, with a search for lower electronic states, in the DFT code (128 atoms): 265 s on 16 vCPUs (AMD EPYC).", "PBEsol single point, with a search for lower electronic states, in the DFT code (128 atoms): 143 s on 16 vCPUs (AMD EPYC).", "RPBE single point, with a search for lower electronic states, in the DFT code (128 atoms): 108 s on 16 vCPUs (AMD EPYC)."]}